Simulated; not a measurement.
{"material": "Pm-3m TaIr₃(110) on Ia-3 Pr₂O₃(110)", "family": "metals on semiconductors and insulators", "design": {"substrate": "Pr2O3 Ia-3", "film": "TaIr3", "fit": 1}, "method": "One abrupt interface between two stoichiometric slabs in vacuum, at 0 K, with the film strained to the substrate. Indices are on the axes of each space group's standard setting. Each crystal was relaxed beforehand in r²SCAN+rVV10 in VASP. The learned potential PET-MAD ranked its faces and endings, and with D3 chose the arrangement, and but for magnetic metals and some other magnets set the film's thinning and inner displacements and each slab's far face, which DFT holds as they are. r²SCAN+rVV10 in our DFT code (PAW, 480 eV, dipole correction) relaxed up to 6 Å on each side of the interface, and the same atoms of each slab alone, for up to three pairs of endings. The values are those of the pair with the highest work of separation less the cost of its two cuts, which is the potential's less what the bare slabs gain in DFT. Band edges are those of the unstrained bulk crystals in HSE06, plus any spin–orbit shift from r²SCAN in VASP, lined up by the atoms' potentials in each slab's middle, and followed to the interface along any field there.", "check_against_measurements": {"summary": "The barriers were compared with published measurements on 249 pairs, whatever face was measured and with a pair's two barriers related by its measured gap, and were 0.45 eV off for electrons and 0.53 for holes (root mean square), with the largest misses on wide gaps. Their differences between two substrates under one metal beat predicting none, though for electrons only narrowly without the gaps of over 5 eV, but those between two metals on one substrate didn't: they were 0.44 eV off against 0.38, though 70% of those measured at 0.2 eV or more had the right sign. The works were compared with those of 62 pairs, mostly from liquid drops on ceramics or glass and then raised by 28% (the median by which the solid metals' calculated surface energies exceed their liquids' measured surface tensions), and were 0.76 J/m² too high on average, most of all on nitrides, SiC and diamond, and their differences were worse than predicting none (1.04 against 0.54 J/m²). The dipole is unchecked. Where two metals' barriers were calculated to differ by 0.65 eV or more, the measured difference was typically a third of that, so a ranking of metals is the calculation's, and may not hold in real contacts. The 25 electron barriers that were calculated at 0.6 eV or less, with 1.5 eV or more for holes, were 0.5 eV too low on average. About a fifth of the library was added after this comparison: most of its magnets, ordered alloys and semimetals, every crystal of over 24 atoms, and those with Pr, Nd or a noble gas. Eleven electron barriers with those metals, seven of them Cr's, were then 0.77 eV off, or 0.43 without Cr on BN, which was 2.2 eV too low. Three more were stopped unfinished.", "properties": {"electron barrier": {"bar": "missed, with an error in a change of substrate of 0.63 eV, against a bar of 0.40 and 1.31 for predicting no change", "least_change_taken_as_resolved": "0.65 eV"}, "hole barrier": {"bar": "missed, with an error in a change of substrate of 0.80 eV, against a bar of 0.40 and 1.71 for predicting no change", "least_change_taken_as_resolved": "0.8 eV"}}, "failed": {"a barrier's change between two metals on one substrate": "an error of 0.44 eV, against a bar of 0.40 and 0.38 for predicting no change", "work of separation": "an error in a change of 1.04 J/m², against a bar of 0.45 and 0.54 for predicting no change"}}, "known_limit": "Against measurements of liquid metals on crystals with a gap, this method's works of separation did worse than predicting no change. They are those of ideal, clean faces, and can be many times the measured ones, above all on diamond, SiC and nitrides.", "warnings": ["The 4f electrons of Pr are held in the core, as for a trivalent atom, by pslibrary's PAW files with an added f projector that was set by agreement with VASP.", "Only those faces of Pr₂O₃ that have small cells were tried, so it may have one of lower energy.", "In real Pr₂O₃, 4f levels can lie inside this gap, which may then be narrower by over 1 eV, with a higher valence edge, and neither code has them.", "Nothing tests how far the two crystals would react in time, or whether this interface could be grown. Other faces, endings or oxygen contents can give very different values."], "substrate": {"formula": "Pr2O3", "space_group": "Ia-3", "lattice_lengths_A": [11.216, 11.216, 11.216], "face": "(110)", "cells_in_the_ending": 1, "outer_planes_before_relaxing": "Pr₃O₃, PrO₃ at 0.4 Å, PrO₃ at 2.0 Å, Pr₃O₂ at 2.3 Å", "on_the_relaxed_bare_face": "each element's outermost atom lies at a depth of 0.0 Å for O and 0.0 Å for Pr", "hse06_gap_eV": 5.04, "r2scan_rvv10_gap_without_spin_orbit_coupling_eV": 4.01, "spin_orbit_coupling_included": true, "bare_ionisation_energy_eV": 5.37, "bare_electron_affinity_eV": 0.33}, "film": {"formula": "TaIr3", "space_group": "Pm-3m", "lattice_lengths_A": [3.886, 3.886, 3.886], "face": "(110)", "cells_in_the_ending": 1, "outer_planes_before_relaxing": "TaIr, Ir₂ at 1.4 Å, TaIr at 2.7 Å", "on_the_relaxed_bare_face": "each element's outermost atom lies at a depth of 0.0 Å for Ir and 0.0 Å for Ta", "note": "The lattice lengths are the unstrained crystal's, and the bare levels the strained film's.", "bare_work_function_eV": 4.08}, "fit": "4 cells of TaIr₃(110) on 1 of Pr₂O₃(110), with [1-1-2] along [1-1-1], in 89.0 Å² and 180 atoms; the film is strained by +2.0% and +2.0% in the plane and −0.7% along its normal", "values": {"electron_barrier_eV": 1.4, "hole_barrier_eV": 3.65, "work_of_separation_J_per_m2": 2.78, "shortest_distance_across_A": 1.91, "interface_dipole_eV": 2.36}, "standard_errors": {}, "definitions": {"electron_barrier_eV": "The substrate's conduction edge less the Fermi level.", "hole_barrier_eV": "The Fermi level less the substrate's valence edge.", "work_of_separation_J_per_m2": "The energy to part the interface into two relaxed slabs, with the film still strained.", "shortest_distance_across_A": "The shortest distance between an atom of the substrate and one of the film.", "interface_dipole_eV": "How far joining raises the film's levels against the substrate's, from where a common vacuum level puts them."}, "search": ["the learned potential PET-MAD, with D3's dispersion, relaxed 32 placings of 4 pairs of endings, and has a work of separation of 2.74 J/m² for this one", "Pr₂O₃ ends, before relaxing and in one cell of its face, in Pr₃O₃, PrO₃ at 0.4 Å, PrO₃ at 2.0 Å, Pr₃O₂ at 2.3 Å", "TaIr₃ ends, before relaxing and in one cell of its face, in TaIr, Ir₂ at 1.4 Å, TaIr at 2.7 Å", "the potential has no spin, and was given La in place of Pr"], "other_endings": ["in the same DFT with Pr₂O₃ ending in PrO₃, Pr₃O₂ at 0.4 Å, O at 0.6 Å, Pr₃O₃ at 2.2 Å, which ranks 0.21 J/m² behind: electron barrier 1.74 eV, hole barrier 3.31 eV, dipole +1.82 eV and work of separation 2.57 J/m², with a bare ionisation energy of 5.57 eV for Pr₂O₃ and Ta–O nearest across (its joined cell's furthest atom, of O, moved 0.54 Å)", "in the same DFT with TaIr₃ ending in Ir₂, TaIr at 1.4 Å, Ir₂ at 2.7 Å, which ranks 0.42 J/m² behind: electron barrier 1.86 eV, hole barrier 3.19 eV, dipole +2.38 eV and work of separation 2.36 J/m², with a bare work function of 4.57 eV for TaIr₃ and Ir–O nearest across (its joined cell's furthest atom, of O, moved 0.16 Å)"], "bonding": "shortest distance across 1.91 Å (Ta–O, the film's atom first); contacts within 1.17 times their covalent radii and 0.7 Å of both atoms' shortest: Ta–O 4.5 per nm² at 1.91–1.96 Å, Ir–Pr 13.5 per nm² at 2.91–3.52 Å", "structure": {"cell_A": [[9.713, 0.0, 0.0], [-3.238, 9.158, 0.0], [0.0, 0.0, 46.08]], "symbols": "O Pr O O Pr Pr O O Pr O Pr O O O Pr Pr O O O Pr O Pr O O Pr Pr O O Pr O Pr O O O Pr Pr O O O Pr O Pr O O Pr Pr O O Pr O Pr O O O Pr Pr O O O Pr O Pr O O Pr Pr O O Pr O Pr O O O Pr Pr O O O Pr O Pr O O Pr Pr O O Pr O Pr O O O Pr Pr O O O Pr Ir Ir Ta Ir Ir Ir Ta Ir Ir Ir Ta Ir Ir Ir Ta Ir Ir Ir Ta Ir Ir Ir Ta Ir Ir Ir Ta Ir Ir Ir Ta Ir Ir Ir Ta Ir Ir Ir Ta Ir Ir Ir Ta Ir Ir Ir Ta Ir Ir Ir Ta Ir Ir Ir Ta Ir Ir Ir Ta Ir Ir Ir Ta Ir Ir Ir Ta Ir Ir Ir Ta Ir Ir Ir Ta Ir Ir Ir Ta Ir", "substrate_atoms": 100, "positions_from_the_learned_potential_A": [[0.87, 4.52, 6.84], [4.69, 0.28, 6.89], [4.08, 2.52, 6.9], [7.06, 6.36, 7.03], [1.65, 2.37, 7.12], [4.91, 6.93, 7.1], [2.63, 7.42, 7.11], [-0.67, 2.06, 7.37], [-1.38, 4.42, 7.29], [2.56, 0.04, 7.45], [1.79, 5.71, 8.64], [5.58, 8.24, 8.82], [5.57, 0.91, 8.9], [4.28, 5.61, 8.84], [4.7, 3.24, 9.03], [-1.76, 7.76, 8.94], [7.06, 3.58, 9.13], [2.22, 3.32, 9.16], [-0.55, 5.71, 9.12], [7.96, 1.3, 9.26], [-0.78, 9.09, 10.74], [4.68, 6.99, 10.83], [2.2, 6.82, 10.8], [-0.52, 2.43, 10.97], [-1.59, 4.59, 11.04], [4.86, 0.02, 11.05], [7.03, 6.74, 11.09], [4.28, 2.36, 11.25], [1.81, 2.18, 11.25], [7.28, 0.05, 11.34], [-1.42, 7.88, 12.81], [7.01, 3.42, 12.89], [4.28, 5.89, 12.9], [-0.53, 5.57, 12.98], [1.81, 6.0, 13.05], [8.29, 1.42, 13.05], [2.19, 3.65, 13.12], [0.89, 8.29, 13.2], [0.89, 0.88, 13.22], [4.66, 3.57, 13.29], [4.12, 9.15, 14.72], [7.9, 4.72, 14.8], [-2.46, 7.11, 14.82], [4.01, 1.98, 14.94], [4.86, 6.87, 15.04], [1.62, 2.29, 15.04], [-0.78, 2.6, 15.13], [2.46, 6.63, 15.25], [1.81, 9.02, 15.27], [5.59, 4.59, 15.35], [8.29, 1.01, 16.78], [2.35, 3.7, 16.85], [-0.89, 5.45, 16.87], [1.05, 0.93, 16.95], [-1.81, 7.74, 17.02], [4.66, 3.16, 17.02], [0.53, 8.17, 17.09], [5.43, 7.85, 17.17], [5.94, 1.16, 17.18], [1.42, 5.86, 17.26], [5.7, 4.51, 18.69], [1.42, 2.43, 18.76], [8.67, 2.24, 18.78], [2.71, 7.0, 18.9], [4.86, 0.0, 19.0], [-1.62, 4.58, 19.0], [3.77, 2.15, 19.1], [-2.19, 6.92, 19.22], [5.05, 6.73, 19.24], [0.78, 4.65, 19.32], [5.02, 3.29, 20.81], [0.55, 8.01, 20.91], [1.06, 1.29, 20.85], [5.92, 0.99, 20.97], [8.27, 1.36, 20.98], [1.78, 5.97, 21.05], [5.45, 8.19, 21.09], [7.37, 3.69, 21.1], [4.09, 5.47, 21.16], [-1.81, 8.13, 21.25], [0.87, 4.64, 22.84], [4.67, 0.13, 22.83], [3.98, 2.44, 22.79], [7.24, 6.67, 23.05], [1.62, 2.32, 22.97], [4.8, 6.81, 23.04], [2.42, 7.22, 23.16], [9.04, 1.88, 23.19], [-1.52, 4.45, 23.15], [2.34, 0.01, 23.39], [1.75, 5.7, 24.91], [5.37, 7.88, 25.23], [5.47, 0.66, 25.22], [3.93, 5.22, 24.38], [4.68, 3.23, 25.03], [-1.77, 7.88, 25.06], [6.78, 3.1, 24.23], [2.03, 3.12, 25.26], [-0.94, 5.48, 25.29], [7.94, 1.29, 25.15], [2.78, 0.6, 39.23], [-2.12, 7.4, 39.24], [-1.29, 5.15, 38.09], [0.33, 7.43, 37.98], [-2.1, 7.43, 36.63], [2.76, 0.56, 36.62], [0.33, 7.44, 35.3], [-1.29, 5.14, 35.28], [2.76, 0.57, 33.91], [-2.1, 7.44, 33.91], [-1.29, 5.15, 32.55], [0.33, 7.44, 32.55], [-2.1, 7.43, 31.16], [2.76, 0.56, 31.16], [0.32, 7.44, 29.86], [-1.28, 5.15, 29.85], [2.79, 0.59, 28.37], [-2.13, 7.39, 28.34], [-1.28, 5.08, 27.14], [0.36, 7.46, 27.27], [2.78, 7.47, 39.23], [1.12, 5.11, 39.24], [1.95, 2.86, 38.09], [3.57, 5.14, 37.98], [1.14, 5.14, 36.63], [2.76, 7.43, 36.62], [3.57, 5.15, 35.3], [1.95, 2.85, 35.28], [2.76, 7.44, 33.91], [1.14, 5.15, 33.91], [1.95, 2.86, 32.55], [3.57, 5.15, 32.55], [1.14, 5.15, 31.16], [2.76, 7.43, 31.16], [3.57, 5.13, 29.85], [1.95, 2.85, 29.85], [2.78, 7.47, 28.38], [1.12, 5.11, 28.36], [1.87, 2.79, 27.13], [3.6, 5.2, 27.31], [-0.45, 2.89, 39.23], [7.59, 0.53, 39.24], [5.19, 7.44, 38.09], [0.33, 0.57, 37.98], [7.62, 0.57, 36.63], [-0.48, 2.85, 36.62], [0.33, 0.57, 35.3], [5.19, 7.43, 35.28], [-0.48, 2.86, 33.91], [7.62, 0.57, 33.91], [5.19, 7.43, 32.55], [0.33, 0.57, 32.55], [7.62, 0.57, 31.16], [-0.48, 2.85, 31.16], [0.33, 0.56, 29.86], [5.19, 7.44, 29.84], [-0.45, 2.88, 28.39], [7.59, 0.52, 28.37], [5.13, 7.42, 27.11], [0.36, 0.6, 27.28], [6.02, 5.18, 39.23], [4.36, 2.82, 39.24], [5.19, 0.57, 38.09], [6.81, 2.86, 37.98], [4.38, 2.85, 36.63], [6.0, 5.14, 36.62], [6.8, 2.86, 35.3], [5.19, 0.57, 35.28], [6.0, 5.15, 33.91], [4.38, 2.86, 33.91], [5.19, 0.57, 32.55], [6.8, 2.86, 32.55], [4.38, 2.85, 31.16], [6.0, 5.15, 31.16], [6.79, 2.85, 29.87], [5.19, 0.57, 29.84], [6.03, 5.2, 28.36], [4.34, 2.8, 28.33], [5.15, 0.44, 27.1], [6.84, 2.92, 27.33]], "relaxed_positions_A": [[0.87, 4.52, 6.84], [4.69, 0.28, 6.89], [4.08, 2.52, 6.9], [7.06, 6.36, 7.03], [1.65, 2.37, 7.12], [4.91, 6.93, 7.1], [2.63, 7.42, 7.11], [-0.67, 2.06, 7.37], [-1.38, 4.42, 7.29], [2.56, 0.04, 7.45], [1.79, 5.71, 8.64], [5.58, 8.24, 8.82], [5.57, 0.91, 8.9], [4.28, 5.61, 8.84], [4.7, 3.24, 9.03], [-1.76, 7.76, 8.94], [7.06, 3.58, 9.13], [2.22, 3.32, 9.16], [-0.55, 5.71, 9.12], [7.96, 1.3, 9.26], [-0.78, 9.09, 10.74], [4.68, 6.99, 10.83], [2.2, 6.82, 10.8], [-0.52, 2.43, 10.97], [-1.59, 4.59, 11.04], [4.86, 0.02, 11.05], [7.03, 6.74, 11.09], [4.28, 2.36, 11.25], [1.81, 2.18, 11.25], [7.28, 0.05, 11.34], [-1.42, 7.88, 12.81], [7.01, 3.42, 12.89], [4.28, 5.89, 12.9], [-0.53, 5.57, 12.98], [1.81, 6.0, 13.05], [8.29, 1.42, 13.05], [2.19, 3.65, 13.12], [0.89, 8.29, 13.2], [0.89, 0.88, 13.22], [4.66, 3.57, 13.29], [4.12, 9.15, 14.72], [7.9, 4.72, 14.8], [-2.46, 7.11, 14.82], [4.01, 1.98, 14.94], [4.86, 6.87, 15.04], [1.62, 2.29, 15.04], [-0.78, 2.6, 15.13], [2.46, 6.63, 15.25], [1.81, 9.02, 15.27], [5.59, 4.59, 15.35], [8.29, 1.01, 16.78], [2.35, 3.7, 16.85], [-0.89, 5.45, 16.87], [1.05, 0.93, 16.95], [-1.81, 7.74, 17.02], [4.66, 3.16, 17.02], [0.53, 8.17, 17.09], [5.43, 7.85, 17.17], [5.94, 1.16, 17.18], [1.42, 5.86, 17.26], [5.7, 4.51, 18.69], [1.42, 2.43, 18.76], [8.67, 2.24, 18.78], [2.71, 7.0, 18.9], [4.86, 0.0, 19.0], [-1.62, 4.58, 19.0], [3.77, 2.15, 19.1], [-2.19, 6.92, 19.22], [5.05, 6.73, 19.24], [0.78, 4.65, 19.32], [5.04, 3.28, 20.77], [0.52, 8.01, 20.86], [1.06, 1.3, 20.82], [5.94, 0.97, 20.94], [8.28, 1.39, 20.95], [1.8, 6.0, 21.02], [5.42, 8.21, 21.06], [7.36, 3.7, 21.09], [4.1, 5.44, 21.14], [-1.84, 8.15, 21.24], [0.88, 4.63, 22.76], [4.63, 0.13, 22.76], [3.99, 2.46, 22.74], [7.24, 6.62, 22.95], [1.62, 2.31, 22.93], [4.8, 6.79, 23.0], [2.44, 7.22, 23.08], [9.0, 1.97, 23.12], [-1.49, 4.42, 23.15], [2.32, 0.02, 23.31], [1.76, 5.68, 24.82], [5.42, 7.9, 25.1], [5.49, 0.66, 25.07], [3.99, 5.27, 24.48], [4.67, 3.2, 24.95], [-1.78, 7.84, 24.98], [6.88, 3.26, 24.54], [2.02, 3.15, 25.14], [-0.87, 5.55, 25.18], [7.94, 1.26, 25.1], [2.84, 0.64, 39.1], [-2.07, 7.44, 39.11], [-1.24, 5.19, 37.96], [0.38, 7.47, 37.85], [-2.04, 7.47, 36.49], [2.81, 0.6, 36.49], [0.38, 7.47, 35.17], [-1.24, 5.18, 35.15], [2.81, 0.61, 33.78], [-2.05, 7.47, 33.78], [-1.24, 5.18, 32.42], [0.38, 7.47, 32.42], [-2.05, 7.48, 31.06], [2.81, 0.61, 31.06], [0.37, 7.47, 29.75], [-1.23, 5.19, 29.74], [2.82, 0.61, 28.24], [-2.07, 7.44, 28.23], [-1.21, 5.15, 27.04], [0.41, 7.49, 27.19], [2.84, 7.5, 39.1], [1.17, 5.15, 39.11], [2.0, 2.9, 37.96], [3.62, 5.18, 37.85], [1.19, 5.18, 36.49], [2.81, 7.47, 36.49], [3.62, 5.19, 35.17], [2.0, 2.89, 35.15], [2.81, 7.47, 33.78], [1.19, 5.18, 33.78], [2.0, 2.89, 32.42], [3.62, 5.18, 32.42], [1.19, 5.18, 31.06], [2.81, 7.47, 31.05], [3.63, 5.15, 29.71], [2.0, 2.89, 29.74], [2.83, 7.49, 28.26], [1.18, 5.15, 28.24], [1.92, 2.85, 27.03], [3.66, 5.23, 27.2], [-0.4, 2.93, 39.1], [7.65, 0.57, 39.11], [5.24, 7.48, 37.96], [0.38, 0.6, 37.85], [7.67, 0.6, 36.49], [-0.43, 2.89, 36.49], [0.38, 0.61, 35.17], [5.24, 7.47, 35.15], [-0.43, 2.9, 33.78], [7.67, 0.61, 33.78], [5.24, 7.47, 32.42], [0.38, 0.61, 32.42], [7.66, 0.61, 31.06], [-0.43, 2.89, 31.06], [0.37, 0.59, 29.75], [5.24, 7.49, 29.73], [-0.42, 2.91, 28.27], [7.63, 0.57, 28.25], [5.19, 7.48, 27.01], [0.4, 0.63, 27.19], [6.07, 5.21, 39.1], [4.41, 2.86, 39.11], [5.24, 0.61, 37.96], [6.86, 2.89, 37.85], [4.43, 2.89, 36.49], [6.05, 5.18, 36.49], [6.86, 2.9, 35.17], [5.24, 0.6, 35.15], [6.05, 5.19, 33.78], [4.43, 2.9, 33.78], [5.24, 0.61, 32.42], [6.85, 2.9, 32.42], [4.43, 2.89, 31.05], [6.05, 5.19, 31.06], [6.83, 2.89, 29.71], [5.23, 0.61, 29.72], [6.07, 5.25, 28.26], [4.38, 2.83, 28.21], [5.2, 0.49, 26.99], [6.87, 2.96, 27.21]], "largest_force_eV_per_A": 0.035}, "run_times": ["structure search with the learned potential PET-MAD and D3 (180 atoms): 335 s on 16 vCPUs (AMD EPYC).", "r²SCAN+rVV10 potentials and edges of a bulk crystal in our DFT code (40 atoms): 12 s on 16 vCPUs (AMD EPYC).", "HSE06 band edges of a bulk crystal in our DFT code (40 atoms): 119 s on 60 vCPUs (AMD EPYC).", "r²SCAN+rVV10 relaxation of a slab in our DFT code, 7 runs (80 to 180 atoms): 95 to 2,534 s each on 16 vCPUs (AMD EPYC, Intel Xeon).", "r²SCAN+rVV10 single point of a slab in our DFT code, 3 runs (180 atoms): 588 to 710 s each on 60 vCPUs (Intel Xeon).", "r²SCAN+rVV10 single point of a slab in our DFT code, 4 runs (80 to 100 atoms): 112 to 350 s each on 16 vCPUs (Intel Xeon)."]}